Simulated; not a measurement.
{"property": "nucleation of a metal on a surface: a small cluster, flat against heaped", "metal": "Au", "atoms": 5, "substrate": "TiN(111), with a full layer of O in the places of the next N", "series": ["Au clusters on TiN(111), with a full layer of O in the places of the next N, by the number of atoms", "Clusters of 5 atoms on TiN(111), with a full layer of O in the places of the next N, by the metal", "Clusters of 5 Au atoms, by the substrate"], "slab": "The slab was cut from the bulk crystal, with 7 atomic layers, of which 4 are Ti. The lowest 3 are held at the bulk's places. A held layer of O covers its back. Its cell has 108 atoms. The full, ordered layer is an idealised ending.", "method": "Plane-wave PAW DFT, with a dipole correction, a 3×3 k-mesh and 0.15 eV of Gaussian smearing, from which the energies are extrapolated to none. r²SCAN+rVV10 (cutoff 570 eV) chose the structures. RPBE (510 eV) and PBEsol (510 eV) relaxed those again wherever they give a value, with no wider search. All are on r²SCAN+rVV10's lattice. In the DFT code each final energy had a search for lower electronic states with collinear spins, which doesn't try every magnetic order. There is no spin–orbit, zero-point or thermal term, and no vibrations were calculated. The free atom is in each method's lowest state, which needn't be the real atom's.", "search": "The learned potentials PET-MAD-S v1.6.0 and PET-OMat-S v1.0.0 (with D3) and a third one relaxed 486 random, grown and altered starts, and any that split or came within 4.3 Å of its periodic image was dropped. r²SCAN+rVV10 at 450 eV on a 2×2 k-mesh shifted off Γ began to relax 14 of their low structures, and went on with 5, of which 2 had the full settings. A potential also chose some of the relaxations' steps, but every structure here ends on DFT's own forces (at most 0.06 eV/Å, or 0.08 in the other relaxed methods).", "definitions": "A cluster is heaped if an atom sits on top of others, or stands over 1.2 Å above one and clearly further from the slab, so an upright one counts. Any other is called flat, and can be tilted, puckered or even three-dimensional. Either may be a saddle. One under which a bond of the slab has parted counts apart, as reacted. Reactions, alloying and defects weren't searched for. But for their difference, the energies are of the lower of flat and heaped, and a positive binding is a gain.", "known_errors": "This method missed our own marks against measurements. In r²SCAN+rVV10, dimers' binding on metals had a median error of 47% (0.09 eV; always guessing the measured median gives 34%), too strong in 6 of 14, with the right sign in 10 of 11 changes over 0.1 eV. Lone atoms' binding, nearly all on metals, had a median error of 26% (0.53 eV; always guessing the measured median gives 15%), too strong in 21 of 26, with the right sign in 48 of 62 changes over 0.1 eV. Whether the flat cluster of six is the lower gave the observed wetting in 50 of 59 pairs, and wrongly said 'wets' in 9 and 'does not wet' in 0, while guessing that metals alone are wetted gets 50. No nitride, silica or passivated face was among these. A search of twice the effort from another seed, on 25 random pairs of this sort, ended over 0.1 eV lower for 8 of 129 structures and as much higher for 1 (by at most 1.2 eV, or 11% of that one's binding against free atoms). It found 6 forms that the first hadn't, and missed 3. With a denser mesh (and a metal one layer thicker) or a wider sheet, the binding per atom of 12 clusters of four against free atoms moved by at most 0.09 eV (2%). Heaped less flat moved by at most 0.11 eV (10% of its mean size), but for one case whose new search missed the lowest heap, by 2.0 eV.", "doubts": ["Some of these results are doubtful; see the notes after them."], "energies_eV": {"binding per atom, against lone adatoms": {"r²SCAN+rVV10": 1.72, "RPBE": 1.54, "PBEsol": 1.75}, "binding of the last atom, against a lone adatom": {"r²SCAN+rVV10": 2.44, "PBEsol": 2.6}, "energy per atom over the bulk metal": {"r²SCAN+rVV10": 1.5, "RPBE": 0.87, "PBEsol": 1.44}, "binding per atom, against free atoms": {"r²SCAN+rVV10": 2.32, "RPBE": 1.59, "PBEsol": 2.29}, "binding against two clusters, of 3 and 2 atoms": {"r²SCAN+rVV10": 1.86, "RPBE": 1.79, "PBEsol": 1.93}}, "agreement_on_the_sign": {"binding per atom, against lone adatoms": "all 3 methods agree"}, "forms_not_found": {"flat": "Of the flat structures that r²SCAN+rVV10 followed, 3 became heaped."}, "structures_in_r²SCAN+rVV10": {"surface_cell_ang": [[10.35, 0.0], [-5.17, 8.96]], "heaped": {"shape": "planar", "raised_atoms": 3, "distances_between_neighbours_ang": [2.57, 2.57, 2.57, 2.57, 2.69, 2.69, 3.21], "each_atom's_nearest_in_the_slab_ang": ["O 2.08", "O 2.08", "O 4.49", "O 4.59", "O 4.59"], "heights_over_the_clean_slab's_highest_atom_but_H_ang": [2.14, 2.14, 4.3, 4.52, 4.52], "largest_move_of_a_slab_atom_but_H_ang": 0.08, "bader_charge_e": 0.58, "atoms'_Hirshfeld_moments_muB": [0.0, 0.0, 0.0, 0.0, 0.0], "moment_of_the_cell_muB": 0.0, "work_function_eV": 4.45, "binding_within_the_cluster_lifted_off_and_frozen_eV": 9.07, "binding_of_that_frozen_cluster_to_the_slab_eV": 2.51, "distance_to_its_periodic_image_ang": 6.4, "atoms_from_its_middle_ang": ["Au 0.03 -1.60 -1.38", "Au 0.02 1.61 -1.38", "Au -0.02 0.00 0.78", "Au 0.01 -2.57 1.00", "Au -0.05 2.56 1.00"], "nearest_slab_atoms_ang": ["O 0.07 -1.49 -3.46", "O 0.07 1.50 -3.46"]}}, "lone_adatom": {"binding_against_the_free_atom_eV": {"r²SCAN+rVV10": 0.6, "RPBE": 0.05, "PBEsol": 0.54}, "in_r²SCAN+rVV10": {"each_atom's_nearest_in_the_slab_ang": ["O 2.10"], "heights_over_the_clean_slab's_highest_atom_but_H_ang": [2.17], "largest_move_of_a_slab_atom_but_H_ang": 0.06, "bader_charge_e": 0.23, "atoms'_Hirshfeld_moments_muB": [0.4], "moment_of_the_cell_muB": 0.5, "work_function_eV": 5.32}}, "free_atom's_unpaired_electrons": {"r²SCAN+rVV10": 1.0, "RPBE": 1.0, "PBEsol": 1.0}, "bulk_metal_cohesive_energy_eV": {"r²SCAN+rVV10": 3.82, "RPBE": 2.46, "PBEsol": 3.73}, "clean_slab_in_r²SCAN+rVV10": {"work_function_eV": 5.64}, "other_runs": "Those of the lone adatom, the clean slab and the other references are in this pair's record of two atoms, and each smaller cluster's in its own.", "notes_on_the_results": {"doubts": ["With 5 Au a learned potential gave a lower structure that came too near its periodic image, such as an endless chain, so a larger cell may hold a lower and longer shape.", "With 1, 3 and 4 Au a reacted structure lies lower in r²SCAN+rVV10, so the intact ones that the energies use are only metastable."]}, "run_times": ["relaxations with a learned potential, and not DFT, 4 runs (113 atoms): 3 to 31 s each on one shared H100.", "search for a cluster's structures on the learned potential PET-MAD-S v1.6.0 (113 atoms): 620 s on 8 vCPUs (AMD EPYC).", "search for a cluster's structures on the learned potential PET-OMat-S v1.0.0 (113 atoms): 391 s on 8 vCPUs (Intel Xeon).", "r²SCAN+rVV10 points of a first look at a cluster (first steps chosen on PET-MAD-S v1.6.0, corrected to them), in the DFT code, 4 runs (113 atoms): 134 to 383 s each on 8 vCPUs (AMD EPYC 9755, Intel Xeon).", "r²SCAN+rVV10 points of a first look at a cluster (first steps chosen on PET-OMat-S v1.0.0, corrected to them), in the DFT code, 6 runs (113 atoms): 164 to 353 s each on 8 vCPUs (AMD EPYC 9755, Intel Xeon).", "r²SCAN+rVV10 points of a first look at a cluster, in the DFT code, 4 runs (113 atoms): 134 to 353 s each on 8 vCPUs (AMD EPYC, Intel Xeon).", "r²SCAN+rVV10 points that relax a cluster (first steps chosen on PET-OMat-S v1.0.0, corrected to them), in the DFT code, 2 runs (113 atoms): 120 to 616 s each on 8 vCPUs (AMD EPYC, AMD EPYC 9755).", "r²SCAN+rVV10 points that relax a cluster, with the search for lower states (first steps chosen on PET-OMat-S v1.0.0, corrected to them), in the DFT code (113 atoms): 834 s on 32 vCPUs (AMD EPYC 9755).", "r²SCAN+rVV10 points that relax a cluster, with the search for lower states (first steps chosen on PET-MAD-S v1.6.0, corrected to them), in the DFT code (113 atoms): 923 s on 32 vCPUs (AMD EPYC 9755).", "RPBE points that relax a cluster, with the search for lower states (first steps chosen on PET-MAD-S v1.6.0, corrected to them), in the DFT code (113 atoms): 443 s on 32 vCPUs (AMD EPYC 9755).", "PBEsol points that relax a cluster, with the search for lower states (first steps chosen on PET-MAD-S v1.6.0, corrected to them), in the DFT code (113 atoms): 408 s on 32 vCPUs (Intel Xeon).", "r²SCAN+rVV10 single points of a cluster lifted off its slab, with the search for lower states, in the DFT code (5 atoms): 81 s on 8 vCPUs (AMD EPYC)."]}